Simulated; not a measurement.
{"material": "Im-3 IrP₃(110) on Fm-3m Li₂S(110)", "family": "junctions of semiconductors and insulators", "design": {"substrate": "Li2S", "film": "IrP3", "fit": 1}, "method": "One abrupt interface between two stoichiometric slabs in vacuum, at 0 K, with the film strained to the substrate. Indices are on the axes of each space group's standard setting. Each crystal was relaxed beforehand in r²SCAN+rVV10 in VASP. The learned potential PET-MAD ranked its faces and endings, and with D3 chose the arrangement, and but for magnetic metals and some other magnets set the film's thinning and inner displacements and each slab's far face, which DFT holds as they are. r²SCAN+rVV10 in our DFT code (PAW, 480 eV, dipole correction) relaxed up to 6 Å on each side of the interface, and the same atoms of each slab alone, for up to three pairs of endings. The values are those of the pair with the highest work of separation less the cost of its two cuts, which is the potential's less what the bare slabs gain in DFT. Band edges are those of the unstrained bulk crystals in HSE06, plus any spin–orbit shift from r²SCAN in VASP, lined up by the atoms' potentials in each slab's middle, and followed to the interface along any field there.", "check_against_measurements": {"summary": "The valence offsets were compared with published measurements on 103 pairs, whatever face was measured, and the conduction offsets on 40, many of them derived from measured gaps. They were 0.91 and 0.93 eV off (root mean square). Half of the valence offsets were within 0.38 eV, but 19 missed by over 1 eV, and the worst by 3.9 eV. Sorted afterwards, those with a face that is said to be made neutral by a partly filled plane, or with a warning of a field, did no better than predicting no change, and those with a gap of over 6 eV were about 1.2 eV off. The work and the dipole are unchecked. About a fifth of the library was added after this comparison: most of its magnets, ordered alloys and semimetals, every crystal of over 24 atoms, and those with Pr, Nd or a noble gas.", "properties": {"valence offset": {"bar": "missed, with a mean error in a change of 0.92 eV, against a bar of 0.35 and 1.76 for predicting no change", "least_change_taken_as_resolved": "0.95 eV"}, "conduction offset": {"bar": "missed, with a mean error in a change of 0.70 eV, against a bar of 0.35 and 1.42 for predicting no change", "least_change_taken_as_resolved": "0.95 eV"}}}, "known_limit": "Our DFT code often warns that a k-mesh, which is shifted off Γ, lacks the crystal's symmetry. For 107 bulk crystals with that warning, the HSE06 gaps were within 0.1 eV of VASP's. Its effect on the slabs is untested.", "warnings": ["Nothing tests how far the two crystals would react in time, or whether this interface could be grown. Other faces, endings or oxygen contents can give very different values."], "caution": "Some of these results are doubtful; see the notes after them.", "substrate": {"formula": "Li2S", "space_group": "Fm-3m", "lattice_lengths_A": [5.66, 5.66, 5.66], "face": "(110)", "cells_in_the_ending": 1, "outer_planes_before_relaxing": "Li₂S, Li₂S at 2.0 Å", "on_the_relaxed_bare_face": "each element's outermost atom lies at a depth of 0.0 Å for S and 0.1 Å for Li", "hse06_gap_eV": 4.32, "r2scan_rvv10_gap_without_spin_orbit_coupling_eV": 3.8, "spin_orbit_coupling_included": false, "bare_ionisation_energy_eV": 6.12, "bare_electron_affinity_eV": 1.79}, "film": {"formula": "IrP3", "space_group": "Im-3", "lattice_lengths_A": [8.019, 8.019, 8.019], "face": "(110)", "cells_in_the_ending": 1, "outer_planes_before_relaxing": "Ir, P₂ at 0.8 Å, P at 1.2 Å, P₂ at 2.0 Å (the cut goes through a plane of Ir₂, and leaves it partly filled, with Ir)", "on_the_relaxed_bare_face": "each element's outermost atom lies at a depth of 0.0 Å for Ir and 0.5 Å for P", "note": "The lattice lengths are the unstrained crystal's, and the bare levels the strained film's.", "hse06_gap_eV": 0.7, "r2scan_rvv10_gap_without_spin_orbit_coupling_eV": 0.28, "spin_orbit_coupling_included": true, "bare_ionisation_energy_eV": 4.06, "bare_electron_affinity_eV": 3.36}, "fit": "1 cell of IrP₃(110) on 2 of Li₂S(110), with [1-11] along [1-1-2], in 45.3 Å² and 118 atoms; the film is strained by −0.2% and −0.2% in the plane and +0.1% along its normal", "values": {"valence_offset_eV": 3.11, "conduction_offset_eV": -0.52, "work_of_separation_J_per_m2": 1.1, "shortest_distance_across_A": 2.46, "interface_dipole_eV": 1.05, "alignment": "straddling (type I), with the lower conduction edge in IrP₃ and the higher valence edge in IrP₃"}, "standard_errors": {}, "definitions": {"valence_offset_eV": "The film's valence edge less the substrate's.", "conduction_offset_eV": "The film's conduction edge less the substrate's.", "work_of_separation_J_per_m2": "The energy to part the interface into two relaxed slabs, with the film still strained.", "shortest_distance_across_A": "The shortest distance between an atom of the substrate and one of the film.", "interface_dipole_eV": "How far joining raises the film's levels against the substrate's, from where a common vacuum level puts them."}, "search": ["the learned potential PET-MAD, with D3's dispersion, relaxed 32 placings, and has a work of separation of 1.23 J/m² for this one", "Li₂S ends, before relaxing and in one cell of its face, in Li₂S, Li₂S at 2.0 Å", "IrP₃ ends, before relaxing and in one cell of its face, in Ir, P₂ at 0.8 Å, P at 1.2 Å, P₂ at 2.0 Å (the cut goes through a plane of Ir₂, and leaves it partly filled, with Ir)"], "other_endings": [], "bonding": "shortest distance across 2.46 Å (P–Li, the film's atom first); contacts within 1.17 times their covalent radii and 0.7 Å of both atoms' shortest: P–Li 8.8 per nm² at 2.46–2.69 Å, Ir–S 4.4 per nm² at 2.47–2.72 Å, Ir–Li 4.4 per nm² at 2.88–2.90 Å", "structure": {"cell_A": [[4.002, 5.66, 0.0], [-4.002, 5.66, 0.0], [0.0, 0.0, 53.76]], "symbols": "Li Li S Li Li S Li Li S Li Li S Li Li S Li Li S Li Li S Li Li S Li Li S Li Li S Li Li S Li Li S Li Li S Li Li S Li Li S Li Li S Li Li S Li Li S Ir P P P P P P Ir Ir P P P P P P Ir Ir P P P P P P Ir Ir P P P P P P Ir Ir P P P P P P Ir Ir P P P P P P Ir Ir P P P P P P Ir Ir P P P P P P Ir", "substrate_atoms": 54, "positions_from_the_learned_potential_A": [[-2.0, 6.92, 7.09], [2.0, 4.39, 7.08], [-4.0, 5.66, 7.02], [0.0, 4.26, 8.99], [0.0, 1.4, 8.99], [-2.0, 8.49, 8.95], [-2.0, 7.07, 10.98], [2.0, 4.25, 10.98], [0.0, 5.66, 11.0], [-0.0, 9.9, 12.97], [0.0, 1.41, 12.97], [-2.0, 8.49, 12.97], [-2.0, 7.07, 14.97], [2.0, 4.24, 14.97], [0.0, 0.0, 14.97], [0.0, 4.24, 16.97], [-0.0, 7.07, 16.97], [2.0, 2.83, 16.97], [-2.01, 7.09, 18.96], [2.01, 4.23, 18.9], [3.99, 5.66, 19.02], [-0.12, 4.22, 20.97], [0.03, 1.49, 20.99], [2.01, 2.91, 20.91], [-2.0, 7.36, 23.01], [2.04, 5.27, 21.55], [3.84, 5.74, 22.97], [2.0, 6.92, 7.09], [-2.0, 4.39, 7.08], [0.0, 5.66, 7.02], [0.0, 9.92, 8.99], [0.0, 7.06, 8.99], [-2.0, 2.83, 8.95], [2.0, 7.07, 10.98], [-2.0, 4.25, 10.98], [-4.0, 5.66, 11.0], [-0.0, 4.24, 12.97], [-0.0, 7.07, 12.97], [2.0, 8.49, 12.97], [2.0, 7.07, 14.97], [-2.0, 4.24, 14.97], [0.0, 5.66, 14.97], [0.0, 9.9, 16.97], [-0.0, 1.41, 16.97], [2.0, 8.49, 16.97], [2.02, 7.09, 18.94], [-2.0, 4.24, 18.96], [0.01, 5.66, 18.97], [0.18, 9.89, 21.08], [-0.0, 7.2, 20.86], [-1.97, 2.82, 20.97], [1.97, 7.42, 23.19], [-2.0, 4.64, 23.51], [0.13, 5.81, 22.76], [-2.17, 4.66, 46.74], [-1.3, 6.62, 46.2], [0.84, 6.19, 46.13], [-0.2, 10.24, 45.81], [-1.34, 3.82, 44.92], [0.86, 4.05, 44.93], [-0.22, 0.57, 44.27], [1.77, 7.44, 44.17], [-2.22, 7.52, 44.21], [-0.21, 8.67, 44.13], [0.85, 5.54, 43.26], [-1.38, 5.54, 43.31], [-0.24, 10.27, 42.57], [0.93, 2.63, 42.14], [-1.41, 2.62, 42.14], [1.76, 4.67, 41.33], [-2.24, 4.67, 41.33], [2.58, 6.72, 40.55], [-3.08, 6.71, 40.54], [-0.24, 4.71, 40.11], [2.64, 3.85, 39.32], [0.86, 9.5, 39.32], [-0.24, 6.28, 38.53], [-2.25, 7.5, 38.49], [1.76, 7.5, 38.49], [-0.25, 3.06, 38.45], [-3.13, 5.49, 37.67], [2.65, 5.5, 37.66], [-0.24, 4.63, 36.88], [0.93, 8.28, 36.44], [-1.41, 8.29, 36.44], [-2.25, 4.67, 35.65], [1.76, 4.67, 35.65], [-1.42, 6.72, 34.87], [0.92, 6.71, 34.86], [-0.24, 10.37, 34.43], [-1.37, 3.85, 33.64], [0.86, 3.84, 33.65], [-0.24, 0.62, 32.85], [1.75, 7.5, 32.81], [-2.25, 7.5, 32.81], [-0.25, 8.72, 32.77], [0.88, 5.49, 31.99], [-1.35, 5.5, 31.98], [-0.24, 10.29, 31.2], [0.93, 2.62, 30.76], [-1.41, 2.64, 30.77], [1.75, 4.67, 29.97], [-2.25, 4.68, 29.99], [2.58, 6.72, 29.17], [-3.07, 6.71, 29.15], [-0.25, 4.74, 28.75], [2.59, 3.8, 27.97], [0.83, 9.46, 28.07], [-0.23, 6.32, 27.15], [-2.24, 7.5, 27.09], [1.76, 7.56, 27.14], [-0.22, 3.1, 27.08], [-3.19, 5.28, 26.37], [2.61, 5.5, 26.32], [-0.22, 4.69, 25.56], [0.86, 8.83, 25.26], [-1.34, 8.52, 25.08], [1.73, 4.85, 24.4]], "relaxed_positions_A": [[-2.0, 6.92, 7.09], [2.0, 4.39, 7.08], [-4.0, 5.66, 7.02], [0.0, 4.26, 8.99], [0.0, 1.4, 8.99], [-2.0, 8.49, 8.95], [-2.0, 7.07, 10.98], [2.0, 4.25, 10.98], [0.0, 5.66, 11.0], [0.0, 9.9, 12.97], [0.0, 1.41, 12.97], [-2.0, 8.49, 12.97], [-2.0, 7.07, 14.97], [2.0, 4.24, 14.97], [0.0, 0.0, 14.97], [0.0, 4.24, 16.97], [0.0, 7.07, 16.97], [2.0, 2.83, 16.97], [-2.01, 7.08, 18.97], [2.02, 4.23, 18.93], [4.0, 5.65, 19.03], [-0.12, 4.21, 21.0], [0.04, 1.48, 21.0], [2.02, 2.91, 20.91], [-2.0, 7.38, 23.01], [2.06, 5.25, 21.62], [3.85, 5.78, 23.04], [2.0, 6.92, 7.09], [-2.0, 4.39, 7.08], [0.0, 5.66, 7.02], [0.0, 9.92, 8.99], [0.0, 7.06, 8.99], [-2.0, 2.83, 8.95], [2.0, 7.07, 10.98], [-2.0, 4.25, 10.98], [-4.0, 5.66, 11.0], [0.0, 4.24, 12.97], [0.0, 7.07, 12.97], [2.0, 8.49, 12.97], [2.0, 7.07, 14.97], [-2.0, 4.24, 14.97], [0.0, 5.66, 14.97], [0.0, 9.9, 16.97], [0.0, 1.41, 16.97], [2.0, 8.49, 16.97], [2.03, 7.08, 18.95], [-2.0, 4.24, 18.97], [0.01, 5.66, 18.97], [0.22, 9.88, 21.16], [0.02, 7.19, 20.87], [-1.96, 2.8, 20.95], [1.99, 7.48, 23.22], [-2.02, 4.75, 23.74], [0.15, 5.81, 22.81], [-2.19, 4.65, 46.8], [-1.33, 6.61, 46.26], [0.81, 6.18, 46.19], [-0.23, 10.23, 45.87], [-1.37, 3.81, 44.98], [0.84, 4.04, 44.99], [-0.25, 0.57, 44.33], [1.74, 7.44, 44.23], [-2.25, 7.51, 44.27], [-0.24, 8.67, 44.19], [0.83, 5.53, 43.32], [-1.41, 5.54, 43.37], [-0.27, 10.27, 42.63], [0.9, 2.62, 42.2], [-1.44, 2.62, 42.2], [1.73, 4.67, 41.39], [-2.27, 4.67, 41.39], [2.55, 6.72, 40.6], [-3.11, 6.7, 40.6], [-0.27, 4.71, 40.17], [2.61, 3.85, 39.37], [0.83, 9.5, 39.38], [-0.27, 6.28, 38.59], [-2.28, 7.5, 38.55], [1.73, 7.5, 38.55], [-0.28, 3.05, 38.51], [-3.15, 5.49, 37.72], [2.62, 5.5, 37.72], [-0.27, 4.63, 36.94], [0.9, 8.28, 36.5], [-1.44, 8.29, 36.5], [-2.28, 4.67, 35.71], [1.73, 4.67, 35.71], [-1.45, 6.72, 34.92], [0.89, 6.7, 34.92], [-0.27, 10.37, 34.49], [-1.39, 3.85, 33.69], [0.83, 3.84, 33.7], [-0.27, 0.62, 32.91], [1.73, 7.5, 32.87], [-2.27, 7.5, 32.87], [-0.28, 8.71, 32.83], [0.85, 5.49, 32.04], [-1.38, 5.5, 32.04], [-0.27, 10.29, 31.26], [0.9, 2.62, 30.82], [-1.44, 2.63, 30.82], [1.72, 4.66, 30.03], [-2.28, 4.67, 30.05], [2.56, 6.71, 29.22], [-3.1, 6.71, 29.2], [-0.28, 4.73, 28.8], [2.57, 3.81, 28.03], [0.81, 9.47, 28.11], [-0.25, 6.32, 27.21], [-2.26, 7.51, 27.14], [1.74, 7.55, 27.19], [-0.24, 3.11, 27.13], [-3.18, 5.27, 26.4], [2.6, 5.5, 26.39], [-0.24, 4.72, 25.6], [0.83, 8.79, 25.27], [-1.4, 8.5, 25.11], [1.72, 4.87, 24.46]], "largest_force_eV_per_A": 0.05}, "notes_on_the_results": {"warnings": ["Alone, the slab of IrP₃ has states deep in its gap, as a face that isn't fully reconstructed does. Its bare levels, the dipole and the work may therefore be far from a real surface's, and so may the line-up where the crystals hardly bond.", "The joined cell has next to no gap in r²SCAN, so the offsets depend on how the states there are filled.", "The joined cell has rearranged, moving an atom of Li in Li₂S by 1.7 Å, and another search could end elsewhere."]}, "run_times": ["structure search with the learned potential PET-MAD and D3 (118 atoms): 317 s on 16 vCPUs (AMD EPYC).", "r²SCAN+rVV10 potentials and edges of a bulk crystal in our DFT code, 2 runs (3 to 16 atoms): 5 to 6 s each on 16 vCPUs (AMD EPYC).", "HSE06 band edges of a bulk crystal in our DFT code, 2 runs (3 to 16 atoms): 5 to 12 s each on 16 vCPUs (AMD EPYC).", "r²SCAN+rVV10 relaxation of a slab in our DFT code, 3 runs (54 to 118 atoms): 18 to 315 s each on 16 vCPUs (AMD EPYC).", "r²SCAN+rVV10 single point of a slab in our DFT code, 3 runs (54 to 118 atoms): 34 to 104 s each on 16 vCPUs (AMD EPYC, Intel Xeon)."]}